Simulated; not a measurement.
{"material": "Ia-3d Y₃Al₅O₁₂(110) on Pnma LaLuO₃(001)", "family": "junctions of semiconductors and insulators", "design": {"substrate": "LaLuO3", "film": "Y3Al5O12", "fit": 1}, "method": "One abrupt interface between two stoichiometric slabs in vacuum, at 0 K, with the film strained to the substrate. Indices are on the axes of each space group's standard setting. Each crystal was relaxed beforehand in r²SCAN+rVV10 in VASP. The learned potential PET-MAD ranked its faces and endings, and with D3 chose the arrangement, and but for magnetic metals and some other magnets set the film's thinning and inner displacements and each slab's far face, which DFT holds as they are. r²SCAN+rVV10 in our DFT code (PAW, 480 eV, dipole correction) relaxed up to 6 Å on each side of the interface, and the same atoms of each slab alone, for up to three pairs of endings. The values are those of the pair with the highest work of separation less the cost of its two cuts, which is the potential's less what the bare slabs gain in DFT. That pair's bare film is then compared, by its shape, with a table, made once beforehand, of the substrates that this library's calculations relaxed for the same cut of its face. Here the most like of them lies clearly above the lowest in a cell that tiles this one, of those with no more paired anions. So the film is also started from that lowest slab, strained to fit, and relaxed and run in the same way as the search's. It ends 0.29 J/m² lower, so the work of separation, the film's bare levels and the dipole are that film's. The field that carries the film's band edges to the interface in the joined cell is still fitted with the search's own film. Band edges are those of the unstrained bulk crystals in HSE06, plus any spin–orbit shift, lined up by the atoms' potentials in each slab's middle, and followed to the interface along any field there. The spin–orbit shifts of LaLuO₃ and Y₃Al₅O₁₂ are from r²SCAN in VASP.", "check_against_measurements": {"summary": "The valence offsets were compared with published measurements on 103 pairs, whatever face was measured, and the conduction offsets on 40, many of them derived from measured gaps. They were 0.91 and 0.93 eV off (root mean square). Half of the valence offsets were within 0.38 eV, but 19 missed by over 1 eV, and the worst by 3.9 eV. Sorted afterwards, those with a face that is said to be made neutral by a partly filled plane, or with a warning of a field, did no better than predicting no change, and those with a gap of over 6 eV were about 1.2 eV off. The work and the dipole are unchecked. About a fifth of the library was added after this comparison: most of its magnets, ordered alloys and semimetals, every crystal of over 24 atoms, and those with Pr, Nd or a noble gas.", "properties": {"valence offset": {"bar": "missed, with a mean error in a change of 0.92 eV, against a bar of 0.35 and 1.76 for predicting no change", "least_change_taken_as_resolved": "0.95 eV"}, "conduction offset": {"bar": "missed, with a mean error in a change of 0.70 eV, against a bar of 0.35 and 1.42 for predicting no change", "least_change_taken_as_resolved": "0.95 eV"}}}, "known_limit": "Where our DFT code holds a lanthanide's 4f shell in the core, it uses pslibrary's PAW files with an added f projector. That projector was set by agreement with VASP, so a repeat in VASP isn't wholly independent.", "warnings": ["The 4f electrons of Lu are held in the core, as for a trivalent atom, by pslibrary's PAW files with an added f projector that was set by agreement with VASP.", "Only those faces of Y₃Al₅O₁₂ that have small cells were tried, so it may have one of lower energy.", "Nothing tests how far the two crystals would react in time, or whether this interface could be grown. Other faces, endings or oxygen contents can give very different values."], "caution": "Some of these results are doubtful; see the notes after them.", "substrate": {"formula": "LaLuO3", "space_group": "Pnma", "lattice_lengths_A": null, "face": "(001)", "cells_in_the_ending": 1, "outer_planes_before_relaxing": "O₂, O at 0.5 Å, La₂Lu₂ at 1.1 Å, O at 1.8 Å", "on_the_relaxed_bare_face": "each element's outermost atom lies at a depth of 0.0 Å for O, 0.6 Å for La and 0.8 Å for Lu", "hse06_gap_eV": 6.49, "r2scan_rvv10_gap_without_spin_orbit_coupling_eV": 5.11, "spin_orbit_coupling_included": true, "bare_ionisation_energy_eV": 6.32, "bare_electron_affinity_eV": -0.17}, "film": {"formula": "Y3Al5O12", "space_group": "Ia-3d", "lattice_lengths_A": [11.98, 11.98, 11.98], "face": "(110)", "cells_in_the_ending": 1, "outer_planes_before_relaxing": "O, YAl at 0.4 Å, O₃ at 1.0 Å, Y₂Al₂O₄ at 1.6 Å (the cut goes through a plane of O₄, and leaves it partly filled, with O)", "on_the_relaxed_bare_face": "each element's outermost atom lies at a depth of 0.0 Å for O, 0.6 Å for Y and 0.7 Å for Al", "note": "The lattice lengths are the unstrained crystal's, and the bare levels the strained film's.", "hse06_gap_eV": 6.25, "r2scan_rvv10_gap_without_spin_orbit_coupling_eV": 5.06, "spin_orbit_coupling_included": true, "bare_ionisation_energy_eV": 7.38, "bare_electron_affinity_eV": 1.13}, "fit": null, "values": {"valence_offset_eV": -0.83, "conduction_offset_eV": -1.07, "work_of_separation_J_per_m2": 2.44, "shortest_distance_across_A": 1.75, "interface_dipole_eV": 0.23, "alignment": "staggered (type II), with the lower conduction edge in Y₃Al₅O₁₂ and the higher valence edge in LaLuO₃"}, "standard_errors": {}, "definitions": {"valence_offset_eV": "The film's valence edge less the substrate's.", "conduction_offset_eV": "The film's conduction edge less the substrate's.", "work_of_separation_J_per_m2": "The energy to part the interface into two relaxed slabs, with the film still strained.", "shortest_distance_across_A": "The shortest distance between an atom of the substrate and one of the film.", "interface_dipole_eV": "How far joining raises the film's levels against the substrate's, from where a common vacuum level puts them."}, "search": ["the learned potential PET-MAD, with D3's dispersion, relaxed 32 placings, and has a work of separation of 2.79 J/m² for this one, against its own bare slabs", "LaLuO₃ ends, before relaxing and in one cell of its face, in O₂, O at 0.5 Å, La₂Lu₂ at 1.1 Å, O at 1.8 Å", "Y₃Al₅O₁₂ ends, before relaxing and in one cell of its face, in O, YAl at 0.4 Å, O₃ at 1.0 Å, Y₂Al₂O₄ at 1.6 Å (the cut goes through a plane of O₄, and leaves it partly filled, with O)"], "other_endings": [], "bonding": "shortest distance across 1.75 Å (Al–O, the film's atom first); contacts within 1.17 times their covalent radii and 0.7 Å of both atoms' shortest: Al–O 3.0 per nm² at 1.75–1.78 Å, O–Lu 8.1 per nm² at 2.08–2.78 Å, Y–O 4.0 per nm² at 2.15–2.36 Å, O–La 3.0 per nm² at 2.46–3.15 Å", "structure": {"cell_A": [[5.956, 8.295, 0.0], [-5.956, 8.295, 0.0], [0.0, 0.0, 56.0]], "symbols": "O O O La Lu Lu La O O O O O O La Lu Lu La O O O O O O La Lu Lu La O O O O O O La Lu Lu La O O O O O O La Lu Lu La O O O O O O La Lu Lu La O O O O O O La Lu Lu La O O O O O O La Lu Lu La O O O O O O La Lu Lu La O O O O O O La Lu Lu La O O O O O O La Lu Lu La O O O O O O La Lu Lu La O O O O O O La Lu Lu La O O O O O O La Lu Lu La O O O O Y Al O O O Y Y Al Al O O O O O O O O Al Al Al Al O O O O O O O O Y Y Al Al O O O O Y Y Al Al O O O O Y Y Al Al O O O O O O O O Al Al Al Al O O O O O O O O Y Y Al Al O O O O Y Y Al Al O O O O Y Y Al Al O O O O O O O O Al Al Al Al O O O O O O O O Y Y Al Al O O O O Y Y Al Al O O O O Y Y Al Al O O O O O O O O Al Al Al Al O O O O O O O O Y Y Al Al O O O O Y Y Al Al O O O O Y Y Al Al O O O O O O O O Al Al Al Al O O O O O O O O Y Y Al Al O O O Y Al O", "substrate_atoms": 140, "positions_from_the_learned_potential_A": [[2.16, 3.97, 7.25], [-3.79, 8.47, 7.25], [0.39, 6.22, 7.64], [-2.77, 10.37, 8.0], [-5.75, 8.27, 8.12], [0.2, 4.17, 8.12], [2.84, 6.22, 7.83], [-0.35, 10.37, 8.33], [-1.74, 13.0, 9.18], [4.22, 7.74, 9.18], [1.04, 4.44, 10.0], [1.04, 7.99, 10.0], [-3.25, 10.37, 10.26], [-0.33, 14.51, 10.82], [-2.96, 8.28, 10.92], [-2.96, 12.46, 10.92], [0.31, 2.07, 11.05], [3.26, 6.22, 11.63], [-1.21, 11.88, 12.1], [-1.21, 8.86, 12.1], [1.8, 3.64, 12.71], [-4.15, 8.81, 12.71], [0.28, 6.22, 13.16], [-2.69, 10.37, 13.76], [0.0, 0.0, 13.84], [0.0, 4.15, 13.84], [2.69, 6.22, 13.92], [-0.28, 10.37, 14.51], [-1.8, 12.95, 14.97], [4.15, 7.78, 14.97], [1.18, 4.66, 15.59], [1.18, 7.78, 15.59], [-3.26, 10.37, 16.05], [-0.29, 14.52, 16.65], [-2.98, 8.3, 16.72], [2.98, 4.15, 16.72], [0.29, 2.07, 16.8], [3.26, 6.22, 17.4], [-1.18, 11.93, 17.86], [-1.18, 8.81, 17.86], [1.8, 3.64, 18.48], [-4.15, 8.81, 18.48], [0.28, 6.22, 18.94], [-2.69, 10.37, 19.53], [0.0, 0.0, 19.61], [0.0, 4.15, 19.61], [2.69, 6.22, 19.69], [-0.28, 10.37, 20.29], [-1.8, 12.95, 20.74], [4.15, 7.78, 20.74], [1.18, 4.74, 21.33], [1.16, 7.73, 21.31], [-3.35, 10.35, 21.77], [-0.4, 14.55, 22.45], [-3.0, 8.31, 22.46], [2.89, 4.05, 22.39], [0.22, 1.91, 22.86], [3.16, 6.25, 22.82], [-1.24, 12.35, 23.68], [-1.16, 8.93, 23.38], [1.65, 3.68, 24.21], [-4.19, 8.69, 24.19], [0.34, 6.26, 24.77], [-2.97, 10.25, 25.59], [5.08, 7.14, 27.43], [-0.06, 4.23, 25.73], [2.78, 5.79, 24.97], [-0.41, 10.4, 25.92], [-2.4, 12.51, 26.48], [3.18, 7.63, 26.22], [2.16, 12.27, 7.25], [2.16, 8.47, 7.25], [0.39, 14.52, 7.64], [3.18, 10.37, 8.0], [0.2, 8.27, 8.12], [0.2, 12.47, 8.12], [-3.12, 6.22, 7.83], [-0.35, 2.07, 8.33], [-1.74, 4.7, 9.18], [-1.74, 7.74, 9.18], [1.04, 12.74, 10.0], [-4.92, 7.99, 10.0], [2.7, 10.37, 10.26], [-0.33, 6.22, 10.82], [3.0, 8.28, 10.92], [-2.96, 4.16, 10.92], [0.31, 10.37, 11.05], [-2.7, 6.22, 11.63], [-1.21, 3.59, 12.1], [4.75, 8.86, 12.1], [1.8, 11.93, 12.71], [1.8, 8.81, 12.71], [0.28, 14.52, 13.16], [3.27, 10.37, 13.76], [0.0, 8.3, 13.84], [0.0, 12.44, 13.84], [-3.27, 6.22, 13.92], [-0.28, 2.07, 14.51], [-1.8, 4.66, 14.97], [-1.8, 7.78, 14.97], [1.18, 12.95, 15.59], [-4.78, 7.78, 15.59], [2.7, 10.37, 16.05], [-0.29, 6.22, 16.65], [2.98, 8.3, 16.72], [-2.98, 4.15, 16.72], [0.29, 10.37, 16.8], [-2.7, 6.22, 17.4], [-1.18, 3.64, 17.86], [4.78, 8.81, 17.86], [1.8, 11.93, 18.48], [1.8, 8.81, 18.48], [0.28, 14.52, 18.94], [3.27, 10.37, 19.53], [0.0, 8.3, 19.61], [0.0, 12.44, 19.61], [-3.27, 6.22, 19.69], [-0.28, 2.07, 20.29], [-1.8, 4.66, 20.74], [-1.8, 7.78, 20.74], [1.12, 12.94, 21.48], [-4.8, 7.68, 21.36], [2.65, 10.47, 21.8], [-0.28, 6.26, 22.37], [2.9, 8.39, 22.4], [-2.96, 4.17, 22.64], [0.24, 10.64, 22.6], [-2.65, 6.25, 23.21], [-1.28, 3.42, 24.09], [4.56, 8.81, 23.68], [1.69, 12.2, 24.4], [1.62, 9.08, 24.04], [-0.13, 14.61, 25.55], [3.25, 10.01, 25.34], [-0.1, 8.44, 25.11], [-0.09, 12.44, 25.62], [-3.65, 6.47, 25.35], [0.79, 2.2, 26.46], [-1.93, 5.15, 26.56], [-2.12, 8.04, 26.18], [-2.01, 12.39, 48.75], [1.96, 11.08, 48.38], [-1.18, 11.15, 47.98], [-0.44, 9.68, 48.66], [-0.05, 14.4, 47.95], [4.18, 8.23, 48.03], [3.63, 6.03, 47.84], [-5.58, 8.13, 47.56], [-2.58, 6.31, 47.34], [0.22, 8.34, 47.65], [0.64, 6.65, 47.74], [-3.04, 7.9, 47.67], [3.66, 10.88, 47.25], [0.33, 11.72, 47.2], [2.35, 13.24, 47.39], [1.68, 9.27, 47.16], [-4.31, 9.81, 46.63], [2.16, 4.78, 46.62], [0.51, 5.38, 46.42], [3.49, 9.13, 46.57], [0.5, 13.45, 46.52], [-2.65, 9.16, 46.39], [-0.81, 8.58, 46.18], [-1.34, 5.83, 46.25], [-1.25, 13.57, 45.81], [5.22, 9.06, 45.75], [3.07, 7.56, 45.63], [0.97, 15.09, 45.67], [-0.1, 3.69, 45.55], [-1.93, 10.86, 46.17], [-2.45, 3.98, 45.5], [0.59, 10.24, 45.36], [-2.59, 12.45, 45.57], [0.47, 2.01, 45.46], [1.16, 12.46, 44.94], [2.81, 10.18, 44.9], [-2.89, 8.53, 44.69], [0.78, 6.0, 44.7], [4.92, 7.16, 44.4], [-1.03, 7.22, 44.26], [-4.0, 7.2, 44.29], [1.97, 7.23, 44.33], [-2.86, 5.96, 43.87], [0.83, 8.47, 43.85], [1.05, 1.97, 43.75], [2.89, 4.09, 43.85], [-2.57, 10.32, 43.23], [0.44, 4.09, 43.32], [3.44, 10.29, 43.28], [0.48, 12.4, 43.32], [-0.22, 10.77, 43.28], [-1.88, 3.63, 43.25], [3.07, 6.79, 43.04], [-5.13, 7.6, 43.04], [4.65, 9.09, 42.9], [-0.75, 13.59, 42.9], [-0.75, 5.8, 42.37], [-1.32, 8.58, 42.37], [0.46, 9.26, 42.2], [3.43, 5.12, 42.2], [-2.52, 5.12, 42.2], [0.46, 0.97, 42.2], [1.66, 12.73, 42.04], [2.23, 9.95, 42.04], [-3.73, 9.44, 41.51], [1.67, 4.94, 41.51], [-2.15, 11.74, 41.37], [0.09, 2.64, 41.37], [1.07, 7.78, 41.19], [-3.14, 6.61, 41.19], [3.43, 8.23, 41.13], [0.46, 14.45, 41.13], [-2.51, 8.24, 41.13], [0.45, 6.15, 41.13], [5.81, 8.3, 40.66], [4.04, 6.08, 40.66], [-2.16, 4.31, 40.51], [0.1, 10.07, 40.5], [1.95, 3.04, 40.06], [1.95, 11.34, 40.06], [-1.03, 3.04, 40.07], [-1.04, 11.34, 40.07], [3.8, 10.07, 39.62], [0.1, 12.6, 39.62], [-0.14, 6.09, 39.47], [-1.92, 8.3, 39.47], [-2.52, 6.15, 39.0], [0.46, 8.23, 39.0], [3.44, 6.15, 39.0], [-5.5, 8.24, 39.0], [1.08, 14.9, 38.94], [2.82, 7.78, 38.94], [-2.14, 10.93, 38.76], [0.08, 3.45, 38.76], [2.22, 4.94, 38.62], [-4.29, 9.45, 38.62], [1.66, 9.95, 38.09], [2.23, 12.72, 38.09], [0.46, 13.41, 37.93], [-2.52, 9.26, 37.93], [0.46, 5.12, 37.93], [3.44, 9.26, 37.93], [5.21, 8.58, 37.76], [-1.32, 14.1, 37.76], [-1.31, 5.3, 37.23], [-0.75, 9.08, 37.23], [-2.9, 7.6, 37.09], [0.84, 6.79, 37.09], [-0.16, 11.93, 36.91], [4.05, 10.75, 36.91], [-2.52, 12.38, 36.85], [0.45, 2.0, 36.85], [-2.53, 4.09, 36.85], [0.46, 10.29, 36.85], [1.06, 4.15, 36.39], [-3.12, 10.23, 36.39], [3.07, 8.46, 36.23], [0.82, 14.22, 36.23], [-1.03, 7.19, 35.79], [4.92, 7.19, 35.79], [1.94, 7.19, 35.79], [-4.01, 7.19, 35.79], [3.07, 5.92, 35.35], [-5.14, 8.46, 35.35], [1.07, 10.23, 35.19], [2.83, 12.45, 35.19], [3.44, 10.3, 34.72], [0.45, 12.38, 34.72], [-2.53, 10.29, 34.73], [0.47, 4.09, 34.73], [-0.16, 2.46, 34.66], [-1.91, 11.92, 34.66], [-2.89, 6.79, 34.49], [0.83, 7.6, 34.49], [-1.31, 9.09, 34.34], [-0.75, 5.29, 34.34], [-0.75, 14.09, 33.81], [4.64, 8.58, 33.81], [0.46, 0.97, 33.65], [-2.52, 5.12, 33.65], [3.43, 5.12, 33.65], [0.46, 9.27, 33.65], [1.66, 4.43, 33.49], [-3.73, 9.95, 33.49], [2.22, 9.44, 32.94], [1.67, 13.23, 32.95], [-2.15, 3.45, 32.8], [0.09, 10.94, 32.81], [-4.87, 7.78, 32.62], [2.8, 6.61, 32.62], [-2.54, 8.21, 32.61], [0.45, 6.15, 32.56], [3.45, 8.24, 32.57], [0.45, 14.45, 32.57], [-0.14, 8.29, 32.11], [-1.93, 6.09, 32.13], [-2.16, 12.61, 31.97], [0.12, 1.77, 31.94], [1.93, 11.31, 31.49], [1.94, 3.05, 31.58], [-1.01, 11.38, 31.52], [-1.03, 3.03, 31.51], [-2.18, 10.1, 31.16], [0.14, 4.29, 31.08], [-0.15, 14.35, 30.92], [4.09, 8.32, 30.94], [3.49, 6.12, 30.48], [-5.48, 8.2, 30.36], [-2.57, 6.12, 30.49], [0.44, 8.25, 30.44], [1.05, 6.59, 30.33], [-3.13, 7.79, 30.38], [3.81, 10.9, 30.22], [0.04, 11.72, 30.17], [2.21, 13.19, 30.07], [1.63, 9.45, 30.01], [-4.29, 9.9, 29.39], [2.3, 4.36, 29.5], [0.53, 5.0, 29.36], [3.45, 9.27, 29.35], [0.49, 13.42, 29.29], [-2.52, 9.38, 29.55], [-0.88, 8.56, 29.3], [-1.33, 5.7, 29.35], [-1.28, 13.58, 28.66], [5.21, 9.09, 28.56], [3.18, 7.53, 28.75], [0.85, 15.1, 28.57], [-0.25, 3.66, 28.35], [-2.01, 10.61, 28.31], [-2.58, 3.96, 28.34], [0.36, 10.34, 28.17], [-2.44, 12.31, 28.23], [0.43, 2.07, 28.17], [1.03, 12.44, 27.68], [2.85, 10.21, 27.75], [1.03, 5.83, 27.6], [-0.98, 6.96, 27.65], [2.01, 7.33, 27.52], [0.69, 8.37, 27.16]], "relaxed_positions_A": [[2.16, 3.97, 7.25], [-3.79, 8.47, 7.25], [0.39, 6.22, 7.64], [-2.77, 10.37, 8.0], [-5.75, 8.27, 8.12], [0.2, 4.17, 8.12], [2.84, 6.22, 7.83], [-0.35, 10.37, 8.33], [-1.74, 13.0, 9.18], [4.22, 7.74, 9.18], [1.04, 4.44, 10.0], [1.04, 7.99, 10.0], [-3.25, 10.37, 10.26], [-0.33, 14.51, 10.82], [-2.96, 8.28, 10.92], [-2.96, 12.46, 10.92], [0.31, 2.07, 11.05], [3.26, 6.22, 11.63], [-1.21, 11.88, 12.1], [-1.21, 8.86, 12.1], [1.8, 3.64, 12.71], [-4.15, 8.81, 12.71], [0.28, 6.22, 13.16], [-2.69, 10.37, 13.76], [0.0, 0.0, 13.84], [0.0, 4.15, 13.84], [2.69, 6.22, 13.92], [-0.28, 10.37, 14.51], [-1.8, 12.95, 14.97], [4.15, 7.78, 14.97], [1.18, 4.66, 15.59], [1.18, 7.78, 15.59], [-3.26, 10.37, 16.05], [-0.29, 14.52, 16.65], [-2.98, 8.3, 16.72], [2.98, 4.15, 16.72], [0.29, 2.07, 16.8], [3.26, 6.22, 17.4], [-1.18, 11.93, 17.86], [-1.18, 8.81, 17.86], [1.8, 3.64, 18.48], [-4.15, 8.81, 18.48], [0.28, 6.22, 18.94], [-2.69, 10.37, 19.53], [0.0, 0.0, 19.61], [0.0, 4.15, 19.61], [2.69, 6.22, 19.69], [-0.28, 10.37, 20.29], [-1.8, 12.95, 20.74], [4.15, 7.78, 20.74], [1.16, 4.72, 21.33], [1.15, 7.74, 21.31], [-3.32, 10.35, 21.79], [-0.38, 14.57, 22.49], [-2.99, 8.31, 22.46], [2.9, 4.06, 22.38], [0.21, 1.91, 22.81], [3.14, 6.25, 22.82], [-1.26, 12.34, 23.71], [-1.17, 8.91, 23.4], [1.64, 3.7, 24.2], [-4.18, 8.67, 24.18], [0.32, 6.25, 24.8], [-2.96, 10.25, 25.56], [5.09, 7.13, 27.43], [-0.06, 4.23, 25.66], [2.79, 5.79, 24.97], [-0.37, 10.4, 25.91], [-2.34, 12.52, 26.47], [3.22, 7.62, 26.24], [2.16, 12.27, 7.25], [2.16, 8.47, 7.25], [0.39, 14.52, 7.64], [3.18, 10.37, 8.0], [0.2, 8.27, 8.12], [0.2, 12.47, 8.12], [-3.12, 6.22, 7.83], [-0.35, 2.07, 8.33], [-1.74, 4.7, 9.18], [-1.74, 7.74, 9.18], [1.04, 12.74, 10.0], [-4.92, 7.99, 10.0], [2.7, 10.37, 10.26], [-0.33, 6.22, 10.82], [3.0, 8.28, 10.92], [-2.96, 4.16, 10.92], [0.31, 10.37, 11.05], [-2.7, 6.22, 11.63], [-1.21, 3.59, 12.1], [4.75, 8.86, 12.1], [1.8, 11.93, 12.71], [1.8, 8.81, 12.71], [0.28, 14.52, 13.16], [3.27, 10.37, 13.76], [0.0, 8.3, 13.84], [0.0, 12.44, 13.84], [-3.27, 6.22, 13.92], [-0.28, 2.07, 14.51], [-1.8, 4.66, 14.97], [-1.8, 7.78, 14.97], [1.18, 12.95, 15.59], [-4.78, 7.78, 15.59], [2.7, 10.37, 16.05], [-0.29, 6.22, 16.65], [2.98, 8.3, 16.72], [-2.98, 4.15, 16.72], [0.29, 10.37, 16.8], [-2.7, 6.22, 17.4], [-1.18, 3.64, 17.86], [4.78, 8.81, 17.86], [1.8, 11.93, 18.48], [1.8, 8.81, 18.48], [0.28, 14.52, 18.94], [3.27, 10.37, 19.53], [0.0, 8.3, 19.61], [0.0, 12.44, 19.61], [-3.27, 6.22, 19.69], [-0.28, 2.07, 20.29], [-1.8, 4.66, 20.74], [-1.8, 7.78, 20.74], [1.12, 12.95, 21.47], [-4.82, 7.72, 21.38], [2.65, 10.47, 21.82], [-0.27, 6.25, 22.37], [2.89, 8.38, 22.39], [-2.97, 4.17, 22.63], [0.22, 10.64, 22.6], [-2.68, 6.24, 23.19], [-1.28, 3.44, 24.06], [4.56, 8.8, 23.66], [1.67, 12.19, 24.36], [1.63, 9.04, 24.05], [-0.12, 14.59, 25.55], [3.25, 10.01, 25.32], [-0.09, 8.43, 25.11], [-0.08, 12.43, 25.62], [-3.64, 6.48, 25.33], [0.81, 2.26, 26.45], [-1.9, 5.12, 26.55], [-2.11, 8.05, 26.19], [-2.0, 12.39, 48.75], [1.97, 11.08, 48.38], [-1.16, 11.15, 47.98], [-0.43, 9.67, 48.66], [-0.04, 14.4, 47.95], [4.19, 8.23, 48.03], [3.65, 6.03, 47.84], [-5.57, 8.13, 47.56], [-2.57, 6.31, 47.34], [0.23, 8.34, 47.65], [0.65, 6.65, 47.74], [-3.02, 7.9, 47.67], [3.67, 10.88, 47.25], [0.34, 11.72, 47.2], [2.36, 13.23, 47.39], [1.69, 9.27, 47.16], [-4.3, 9.81, 46.63], [2.17, 4.78, 46.62], [0.53, 5.38, 46.41], [3.51, 9.13, 46.57], [0.52, 13.45, 46.52], [-2.63, 9.16, 46.39], [-0.8, 8.58, 46.18], [-1.33, 5.83, 46.25], [-1.24, 13.57, 45.81], [5.23, 9.06, 45.75], [3.09, 7.56, 45.63], [0.98, 15.09, 45.67], [-0.09, 3.69, 45.55], [-1.92, 10.86, 46.17], [-2.44, 3.98, 45.5], [0.6, 10.24, 45.36], [-2.57, 12.45, 45.57], [0.48, 2.01, 45.46], [1.17, 12.46, 44.93], [2.82, 10.18, 44.9], [-2.88, 8.53, 44.69], [0.79, 6.0, 44.7], [4.93, 7.16, 44.39], [-1.02, 7.22, 44.26], [-3.98, 7.2, 44.29], [1.99, 7.23, 44.33], [-2.84, 5.96, 43.87], [0.85, 8.47, 43.85], [1.06, 1.96, 43.75], [2.91, 4.09, 43.85], [-2.55, 10.32, 43.23], [0.46, 4.09, 43.32], [3.45, 10.29, 43.28], [0.49, 12.4, 43.31], [-0.21, 10.77, 43.28], [-1.87, 3.63, 43.25], [3.08, 6.79, 43.04], [-5.11, 7.6, 43.04], [4.66, 9.09, 42.9], [-0.74, 13.59, 42.9], [-0.73, 5.8, 42.36], [-1.3, 8.58, 42.36], [0.47, 9.26, 42.2], [3.45, 5.12, 42.2], [-2.51, 5.12, 42.2], [0.47, 0.97, 42.2], [1.68, 12.73, 42.04], [2.24, 9.95, 42.04], [-3.72, 9.44, 41.51], [1.68, 4.94, 41.51], [-2.14, 11.74, 41.37], [0.1, 2.64, 41.37], [1.09, 7.78, 41.19], [-3.12, 6.6, 41.19], [3.45, 8.23, 41.13], [0.47, 14.45, 41.13], [-2.5, 8.24, 41.12], [0.46, 6.14, 41.13], [5.82, 8.3, 40.66], [4.06, 6.08, 40.66], [-2.15, 4.31, 40.5], [0.11, 10.07, 40.5], [1.96, 3.04, 40.06], [1.96, 11.34, 40.06], [-1.01, 3.04, 40.07], [-1.02, 11.34, 40.07], [3.81, 10.07, 39.62], [0.11, 12.6, 39.62], [-0.13, 6.09, 39.46], [-1.91, 8.29, 39.46], [-2.51, 6.15, 39.0], [0.47, 8.23, 39.0], [3.46, 6.14, 39.0], [-5.49, 8.24, 39.0], [1.09, 14.9, 38.94], [2.83, 7.78, 38.94], [-2.13, 10.93, 38.76], [0.09, 3.45, 38.76], [2.24, 4.93, 38.62], [-4.27, 9.45, 38.62], [1.68, 9.95, 38.09], [2.25, 12.72, 38.09], [0.47, 13.41, 37.93], [-2.51, 9.26, 37.93], [0.47, 5.12, 37.93], [3.45, 9.26, 37.93], [5.22, 8.57, 37.76], [-1.3, 14.1, 37.76], [-1.3, 5.3, 37.23], [-0.74, 9.08, 37.23], [-2.89, 7.59, 37.09], [0.85, 6.79, 37.09], [-0.15, 11.93, 36.91], [4.07, 10.75, 36.91], [-2.5, 12.38, 36.85], [0.47, 2.0, 36.85], [-2.51, 4.09, 36.85], [0.48, 10.29, 36.85], [1.07, 4.15, 36.39], [-3.11, 10.23, 36.39], [3.09, 8.45, 36.23], [0.83, 14.22, 36.23], [-1.02, 7.19, 35.79], [4.94, 7.19, 35.79], [1.96, 7.19, 35.79], [-3.99, 7.19, 35.79], [3.09, 5.92, 35.35], [-5.12, 8.46, 35.35], [1.08, 10.23, 35.19], [2.84, 12.45, 35.19], [3.45, 10.3, 34.72], [0.47, 12.38, 34.72], [-2.52, 10.29, 34.73], [0.48, 4.09, 34.73], [-0.14, 2.46, 34.66], [-1.89, 11.92, 34.66], [-2.88, 6.79, 34.49], [0.84, 7.6, 34.49], [-1.3, 9.09, 34.34], [-0.74, 5.29, 34.34], [-0.73, 14.09, 33.81], [4.66, 8.58, 33.81], [0.47, 0.97, 33.65], [-2.51, 5.12, 33.65], [3.45, 5.12, 33.65], [0.47, 9.26, 33.65], [1.68, 4.43, 33.49], [-3.71, 9.95, 33.49], [2.24, 9.44, 32.94], [1.68, 13.23, 32.95], [-2.13, 3.44, 32.8], [0.1, 10.94, 32.81], [-4.85, 7.78, 32.61], [2.82, 6.61, 32.62], [-2.52, 8.22, 32.6], [0.47, 6.15, 32.55], [3.47, 8.24, 32.56], [0.46, 14.44, 32.56], [-0.13, 8.3, 32.1], [-1.92, 6.08, 32.12], [-2.15, 12.61, 31.98], [0.13, 1.78, 31.95], [1.95, 11.31, 31.48], [1.95, 3.05, 31.57], [-1.0, 11.37, 31.52], [-1.01, 3.03, 31.51], [-2.16, 10.1, 31.15], [0.15, 4.29, 31.09], [-0.13, 14.34, 30.91], [4.12, 8.32, 30.93], [3.51, 6.11, 30.47], [-5.46, 8.2, 30.34], [-2.56, 6.12, 30.49], [0.45, 8.25, 30.44], [1.07, 6.59, 30.32], [-3.11, 7.78, 30.37], [3.83, 10.9, 30.22], [0.06, 11.72, 30.16], [2.22, 13.18, 30.06], [1.65, 9.44, 29.99], [-4.28, 9.9, 29.38], [2.32, 4.35, 29.5], [0.55, 4.99, 29.36], [3.47, 9.27, 29.35], [0.51, 13.41, 29.27], [-2.5, 9.37, 29.54], [-0.86, 8.56, 29.28], [-1.31, 5.71, 29.35], [-1.26, 13.58, 28.64], [5.23, 9.09, 28.53], [3.21, 7.52, 28.75], [0.86, 15.1, 28.56], [-0.24, 3.65, 28.38], [-2.0, 10.6, 28.29], [-2.56, 3.96, 28.33], [0.36, 10.33, 28.15], [-2.43, 12.3, 28.22], [0.45, 2.08, 28.15], [1.03, 12.43, 27.66], [2.87, 10.2, 27.74], [1.06, 5.82, 27.61], [-0.96, 6.94, 27.63], [2.03, 7.33, 27.53], [0.72, 8.36, 27.14]], "largest_force_eV_per_A": 0.01}, "notes_on_the_results": {"warnings": ["Y₃Al₅O₁₂'s bare levels, and so the dipole, are those of its partly filled plane, and may be far from a real surface's. So may the line-up, where the crystals hardly bond.", "The joined cell has rearranged, moving an atom of Lu in LaLuO₃ by 2.5 Å, and another search could end elsewhere.", "The crystals have begun to react or mix, and the values include that. These atoms have lost at least half of their shortest bonds to their own crystal, and are bonded to the other: 1 Lu of LaLuO₃ (from O to O) and 1 O of LaLuO₃ (from Lu to Al).", "Alone, the slab of Y₃Al₅O₁₂ has rearranged, moving an atom of O by 2.7 Å. Its bare levels are that slab's, and the work is measured against it.", "The joined cell is the search's own, and wasn't started again from the lower bare film, so it may not be the lowest. A lower one would have a higher work, and could have another line-up and dipole.", "The comparison with measurements had each search's own bare slabs and joined cell, so it doesn't test a work that is found this way.", "The comparison with measurements had no search of the whole zone, and took every spin–orbit shift from r²SCAN, so it doesn't test how the edges of LaLuO₃ are found here."], "why_null": "Values of lattice_lengths_A and fit that aren't known to be sound are left out."}, "run_times": ["structure search with the learned potential PET-MAD and D3 (340 atoms): 1,438 s on 16 vCPUs (AMD EPYC).", "r²SCAN+rVV10 potentials and edges of a bulk crystal in our DFT code (20 atoms): 13 s on 16 vCPUs (AMD EPYC).", "HSE06 band edges of a bulk crystal in our DFT code (20 atoms): 108 s on 60 vCPUs (AMD EPYC).", "r²SCAN+rVV10 potentials and edges of a bulk crystal in our DFT code (80 atoms): 13 s on 16 vCPUs (AMD EPYC).", "HSE06 band edges of a bulk crystal in our DFT code (80 atoms): 28 s on 60 vCPUs (AMD EPYC).", "r²SCAN+rVV10 relaxation of a slab in our DFT code, 3 runs (140 to 340 atoms): 1,002 to 6,736 s each on 16 vCPUs (AMD EPYC).", "r²SCAN+rVV10 single point of a slab in our DFT code, 2 runs (140 to 340 atoms): 253 to 2,515 s each on 16 vCPUs (AMD EPYC).", "r²SCAN+rVV10 relaxation of a slab in our DFT code (200 atoms): 139 s on 16 vCPUs (AMD EPYC).", "r²SCAN+rVV10 single point of a slab in our DFT code (200 atoms): 99 s on 16 vCPUs (Intel Xeon).", "r²SCAN+rVV10 relaxation of the film that starts from the table's slab in our DFT code (200 atoms): 465 s on 16 vCPUs (Intel Xeon).", "r²SCAN+rVV10 single point of the film that starts from the table's slab in our DFT code (200 atoms): 71 s on 16 vCPUs (Intel Xeon).", "HSE06 band edges of LaLuO₃, at listed points and over the zone, in our DFT code (20 atoms): 20 s on 16 vCPUs (AMD EPYC).", "HSE06 band edges of Y₃Al₅O₁₂, at listed points and over the zone, in our DFT code (80 atoms): 61 s on 16 vCPUs (AMD EPYC)."]}